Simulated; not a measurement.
{"title": "CBr₄(g) → CBr₃* + Br*, at an adatom and the nearest rest atom (bare Ga and bare Ga) on GaN(0001)-2×2 with Ga adatoms", "sort": "dissociative adsorption", "series": [{"series": "dissociative adsorption, as the reaction changes (crystal: GaN; face: (0001)-2×2 with metal adatoms; cover of the other sites: none; at an adatom and the nearest rest atom (bare Ga and bare Ga))", "what_changes": "the reaction", "here": "CBr₄(g) → CBr₃* + Br*"}, {"series": "dissociative adsorption, as the crystal changes (reaction: CBr₄(g) → CBr₃* + Br*; face: (0001)-2×2 with metal adatoms; cover of the other sites: none; site: an adatom and the nearest rest atom)", "what_changes": "the crystal", "here": "GaN, at an adatom and the nearest rest atom (bare Ga and bare Ga)"}, {"series": "dissociative adsorption, as the face changes (reaction: CBr₄(g) → CBr₃* + Br*; crystal: GaN; cover of the other sites: none)", "what_changes": "the face", "here": "(0001)-2×2 with metal adatoms, at an adatom and the nearest rest atom (bare Ga and bare Ga)"}], "method": "The structures were to be converged with r²SCAN+rVV10 on a slab, in the DFT code, after any search for them with a learned potential.", "no_result": "The search with the potential found no path. Nor did the potential find a product that holds together.", "run_times": ["relaxations with the learned potential PET-MAD and D3(BJ) (120 atoms): 30 s on 8 vCPUs (Intel Xeon).", "search for the step's paths with the learned potential PET-MAD and D3(BJ) (125 atoms): 9,247 s on 16 vCPUs (AMD EPYC).", "search for the lowest product with the learned potential PET-MAD and D3(BJ) (125 atoms): 306 s on 16 vCPUs (AMD EPYC).", "r²SCAN+rVV10 relaxation, with the learned potential PET-MAD choosing the steps (120 atoms): 122 s on 16 vCPUs (AMD EPYC).", "r²SCAN+rVV10 single point, with a search for lower electronic states (120 atoms): 286 s on 16 vCPUs (AMD EPYC).", "r²SCAN+rVV10 relaxation of a molecule in the DFT code, with the learned potential PET-MAD choosing the steps (5 atoms): 31 s on 8 vCPUs (AMD EPYC).", "r²SCAN+rVV10 single point of a molecule in the DFT code, with a search for lower electronic states (5 atoms): 29 s on 8 vCPUs (AMD EPYC)."]}